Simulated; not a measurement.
{"title": "Ordered monolayers of R–NH₂ (R = phenyl) on bare α-Al₂O₃(1-102)", "method": "Plane-wave PAW DFT in VASP 6.6.1, at 0 K with no vibrations. rev-vdW-DF2 relaxed the structures, and r²SCAN+rVV10, optB88-vdW and BEEF-vdW are single points on those. The three vdW-DFs use VASP's recommended PAW datasets at 500 eV, and r²SCAN+rVV10 harder ones at 600 eV. The single points have real-space projectors, a dipole correction and on a metal a finer mesh of k-points than the relaxations. Smearing is Gaussian, of 0.15 eV on a metal and otherwise 0.03, and energies are extrapolated to none. At each density, rigid molecules with extended chains were packed from random starts, the learned potential PET-MAD-S with D3 relaxed and varied the best of those, and DFT relaxed the lowest few. The free molecule is the lowest of up to four conformers, with its chain extended. A second search on the potential began from the lowest arrangements of the heads and their protons that it had found with ethyl tails.", "known_errors": "This kind of calculation missed our marks against measured monolayers, each of which was compared at its measured density, or else at the one with the lowest energy per molecule. For 33 layers the change of work function was off by 0.5 to 0.6 eV (69 to 87%, by the functional), mostly too negative, which is about as poor as guessing one value. Only 8 of those were measured from a clean face, and there rev-vdW-DF2 was off by 0.4 eV (56%). The tilts of 22 were off by 23° (109%), mostly too large. The thicknesses of 13 were off by 18%, and the densities of 18 by 19%, both mostly too small. The energies are unchecked. A second, harder search of 55 random layers found a packing over 0.1 eV lower for 3 of them, by up to 0.3 eV (16%). It moved their changes of work function, which depend strongly on the packing, by about 0.14 eV (12%) on average, and by up to 1.6 eV. Finer k-points moved 16 layers' energies by at most 0.02 eV (0.3% on average). The layer is a perfect crystal with at most three molecules in its cell, on a flat face. So small a cell can space the heads unevenly, which overstates a layer's crowding. A real layer has disordered chains, domains and pinholes, and may rebuild the face, as thiolates do on Cu, Ag and Au by binding adatoms. The search started from the stated form of the head, with acidic protons free to move, so another form may be lower. No barrier to forming the layer, or to its falling apart, was calculated. The energies leave out the entropy that a gas loses on binding, and any solvent, so they don't by themselves say which density forms. ", "face": {"name": "bare α-Al₂O₃(1-102)", "made": "The slab was cut from the bulk crystal, with 3 layers of five planes, of which the lowest is held. Its back is bare and relaxed. It keeps the lattice constants of r²SCAN+rVV10, and was relaxed again in each layer's own cell."}, "molecule": {"formula": "C₆H₇N", "smiles": "Nc1ccccc1", "R": "phenyl"}, "equation": "R–NH₂ → RNH₂*", "notation": "* marks what is on the face, and a negative energy is downhill from the clean face and the gas. A tilt is from the face's normal, and the thickness runs from the clean face's highest atom to each molecule's highest, both other than H, and is averaged over the cell's molecules. The change of work function is that of the vacuum level over the face, against that under the slab. It leaves out band bending.", "layers": [{"molecules_per_nm²": 4.11, "area_per_molecule_Å²": 24.3, "molecules_in_the_cell": 2, "k_points": "4×2", "energy_of_the_equation_per_molecule_eV": {"rev-vdW-DF2": -1.84, "r²SCAN+rVV10": -1.98, "optB88-vdW": -2.04, "BEEF-vdW": -1.41}, "energy_per_area_in_rev-vdW-DF2_eV_per_nm²": -7.5, "change_of_work_function_eV": {"rev-vdW-DF2": -1.77, "r²SCAN+rVV10": -1.77, "optB88-vdW": -1.78, "BEEF-vdW": -1.75}, "tilt_of_each_tail_degrees": [37, 37], "thickness_Å": 4.9, "each_molecule's_bonds_to_the_face_Å": ["N–Al 2.04", "N–Al 2.04"], "packings_relaxed_with_the_potential": 234, "DFT's_other_packings_above_it_eV_per_molecule": [0.0, 0.0]}, {"molecules_per_nm²": 2.74, "area_per_molecule_Å²": 36.5, "molecules_in_the_cell": 2, "k_points": "1×3", "energy_of_the_equation_per_molecule_eV": {"rev-vdW-DF2": -1.88, "r²SCAN+rVV10": -2.03, "optB88-vdW": -2.07, "BEEF-vdW": -1.51}, "energy_per_area_in_rev-vdW-DF2_eV_per_nm²": -5.2, "change_of_work_function_eV": {"rev-vdW-DF2": -1.53, "r²SCAN+rVV10": -1.53, "optB88-vdW": -1.54, "BEEF-vdW": -1.52}, "tilt_of_each_tail_degrees": [48, 47], "thickness_Å": 4.4, "each_molecule's_bonds_to_the_face_Å": ["N–Al 2.03", "N–Al 2.03"], "packings_relaxed_with_the_potential": 236, "DFT's_other_packings_above_it_eV_per_molecule": [0.05, 0.06]}], "between_the_densities": {"molecules_per_nm²_with_the_lowest_energy_per_molecule": {"rev-vdW-DF2": 2.74, "r²SCAN+rVV10": 2.74, "optB88-vdW": 2.74, "BEEF-vdW": 2.74}, "one_density_is_within_0.05_eV_of_the_lowest_in_every_method": true, "energy_of_each_added_molecule_eV": {"from 2.74 to 4.11 per nm²": {"rev-vdW-DF2": -1.7, "r²SCAN+rVV10": -1.9, "optB88-vdW": -2.0, "BEEF-vdW": -1.2}}, "note": "An added molecule's energy is a small difference between two layers, which magnifies their errors several times."}, "structure_of_one_layer": {"molecules_per_nm²": 4.11, "cell_Å": [[4.185, -2.254, 0.0], [4.858, 9.018, 0.0], [0.0, 0.0, 36.0]], "atoms_Å": ["O 1.94 0.21 1.00 held", "O 2.41 2.87 1.00 held", "Al 1.07 1.70 1.41 held", "Al 4.14 2.96 1.41 held", "O 4.37 1.15 1.92 held", "O 3.61 -1.35 1.92 held", "Al 2.88 0.31 2.69 held", "Al 6.16 1.46 2.69 held", "O 1.77 1.75 3.13 held", "O 3.79 3.58 3.13 held", "O 5.49 1.72 4.43", "O 3.48 -0.10 4.43", "Al 4.41 3.18 4.82", "Al 5.29 -0.20 4.82", "O 1.23 0.34 5.53", "O 2.91 2.35 5.54", "Al 2.17 4.02 6.26", "Al 3.04 0.64 6.24", "O 2.84 -1.29 6.62", "O 4.85 0.55 6.62", "O 2.34 0.92 7.92", "O 2.77 3.61 7.96", "Al 5.45 0.14 8.36", "Al 2.15 -1.04 8.35", "O 4.70 1.78 9.13", "O 3.96 -0.71 9.11", "Al 3.09 0.98 9.62", "Al 2.40 4.25 9.83", "O 2.19 2.43 10.12", "O 1.77 -0.22 10.12", "O 4.37 4.72 1.00 held", "O 4.84 7.38 1.00 held", "Al 3.50 6.21 1.41 held", "Al 6.57 7.46 1.41 held", "O 6.80 5.66 1.92 held", "O 6.04 3.16 1.92 held", "Al 5.31 4.82 2.69 held", "Al 8.59 5.97 2.69 held", "O 4.20 6.26 3.13 held", "O 6.22 8.09 3.13 held", "O 7.92 6.23 4.43", "O 5.90 4.40 4.43", "Al 6.84 7.68 4.82", "Al 7.72 4.31 4.82", "O 3.66 4.85 5.53", "O 5.34 6.86 5.54", "Al 4.60 8.53 6.26", "Al 5.46 5.15 6.24", "O 5.27 3.22 6.62", "O 7.28 5.06 6.62", "O 4.77 5.43 7.92", "O 5.20 8.12 7.96", "Al 7.88 4.64 8.36", "Al 4.58 3.47 8.35", "O 7.13 6.28 9.13", "O 6.39 3.80 9.11", "Al 5.52 5.49 9.62", "Al 4.83 8.76 9.83", "O 4.62 6.94 10.12", "O 4.20 4.29 10.12", "N 3.50 -1.72 11.60", "C 3.18 -2.53 12.73", "C 4.14 -2.77 13.71", "C 3.83 -3.54 14.83", "C 2.56 -4.10 14.96", "C 1.60 -3.86 13.98", "C 1.89 -3.07 12.87", "H 2.67 -1.17 11.22", "H 4.25 -1.06 11.83", "H 5.13 -2.33 13.60", "H 4.59 -3.72 15.59", "H 2.31 -4.72 15.83", "H 0.59 -4.28 14.09", "H 1.11 -2.81 12.14", "N 5.93 2.78 11.60", "C 5.61 1.98 12.73", "C 6.57 1.74 13.71", "C 6.25 0.96 14.83", "C 4.98 0.41 14.96", "C 4.02 0.65 13.98", "C 4.32 1.44 12.87", "H 5.10 3.34 11.22", "H 6.68 3.45 11.83", "H 7.56 2.17 13.60", "H 7.02 0.78 15.59", "H 4.73 -0.21 15.83", "H 3.02 0.23 14.09", "H 3.54 1.70 12.14"]}, "run_times": ["rev-vdW-DF2 relaxation of a molecule in VASP, with the learned potential PET-MAD-S choosing the steps (14 atoms): 173 s on 32 vCPUs (AMD EPYC).", "single points of a molecule in VASP, in rev-vdW-DF2, optB88-vdW, BEEF-vdW (14 atoms): 214 s on 32 vCPUs (AMD EPYC).", "single points of a molecule in VASP, in r²SCAN+rVV10 (14 atoms): 139 s on 32 vCPUs (AMD EPYC).", "search over packings with the learned potential PET-MAD-S and D3, 12 runs (80 to 118 atoms): 363 to 774 s each on 32 vCPUs (AMD EPYC, Intel Xeon).", "rev-vdW-DF2 relaxation in VASP, with the learned potential PET-MAD-S choosing the steps, 13 runs (60 to 118 atoms): 182 to 826 s each on 32 vCPUs (AMD EPYC, Intel Xeon).", "single points in VASP, in rev-vdW-DF2, optB88-vdW, BEEF-vdW, 4 runs (60 to 118 atoms): 559 to 741 s each on 32 vCPUs (AMD EPYC, Intel Xeon).", "single points in VASP, in r²SCAN+rVV10, 4 runs (60 to 118 atoms): 840 to 1,219 s each on 32 vCPUs (AMD EPYC).", "single points in VASP, in rev-vdW-DF2, with spin, 2 runs (88 to 118 atoms): 491 to 721 s each on 32 vCPUs (AMD EPYC, Intel Xeon)."]}